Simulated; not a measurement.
{"formula": "Ba4HfS6", "space_group": "R-3c", "property": "effective masses", "method": {"name": "r²SCAN+rVV10 without spin–orbit coupling or phonons, as the bare bands' conductivity masses, averaged over each edge's carriers at 300 K", "program": "The DFT code and BoltzTraP2 26.3.1", "known_error": "In our tests against HSE06 with spin–orbit coupling, r²SCAN's mean masses were 8% off for the electrons of 12 semiconductors and 13% off for the holes of nine, which were mostly too light."}, "notes": ["A carrier's mass is the harmonic mean over directions.", "The distance to the next band is the least at one k-point, among the states within 0.1 eV of the edge.", "Spin–orbit coupling splits a degenerate valence top, and can make the holes' density-of-states mass lighter.", "Coordinates of k are in the reciprocal axes of the conventional cell.", "The remaining notes are on the crystal's structure and ground state.", "The gap in r²SCAN+rVV10 is typically 20 to 30% too narrow, by our tests."], "structure": {"cell": {"a": 11.99, "c": 14.952}, "sites": [["Ba", "6a", 0, 0, 0.25], ["Ba", "18e", 0.3721, 0, 0.25], ["Hf", "6b", 0, 0, 0], ["S", "36f", 0.0264, 0.1868, 0.4003]], "relaxed_in": "r²SCAN+rVV10", "starting_structure": "a guess, made by putting other elements into another crystal's structure, and relaxing or resizing it with learned potentials"}, "values": {"electron_mass_mₑ": 1.6, "electron_masses_by_direction_mₑ": {"in the ab plane": 11, "along c": 0.58}, "electron_density_of_states_mass_mₑ": 5.5, "effective_density_of_conduction_states_at_300_K_per_cm3": 3.2e+20, "conduction_bottom_at": "zone-boundary point k = (0, 0.5, 1)", "distance_to_the_next_conduction_band_eV": 0.18, "hole_mass_mₑ": 2.6, "hole_masses_by_direction_mₑ": {"in the ab plane": 2.5, "along c": 2.8}, "hole_density_of_states_mass_mₑ": 4.2, "effective_density_of_valence_states_at_300_K_per_cm3": 2.2e+20, "valence_top_at": "Γ", "distance_to_the_next_valence_band_eV": 0.0}, "ground_state": {"method": "r²SCAN+rVV10", "program": "dft", "energy_above_hull_meV_per_atom": 0, "magnetic_order": "none"}, "notes_on_the_results": {"notes": ["Two bands meet at the valence top."]}, "run_times": {"this_property": ["r²SCAN+rVV10 single point with band energies, 6 runs (22 atoms, 3×3×3 k-mesh): from 9 s (bands at 16 k-points) to 64 s (bands at 320 k-points) on 16 vCPUs (AMD EPYC), summing to 4.0 min.", "BoltzTraP2, band interpolation and Boltzmann transport (22 atoms, 9 bands, 589 irreducible k-points): 10 s on 4 vCPUs (AMD EPYC).", "Together these used 64 vCPU-minutes."]}}